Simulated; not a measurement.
{"material": "Pmc2₁ ScAlN₂(010) [wurtzite (10-10)] on Immm Rb₂PtS₂(001)", "family": "junctions of semiconductors and insulators", "design": {"substrate": "Rb2PtS2", "film": "ScAlN2", "fit": 1}, "method": "One abrupt interface between two stoichiometric slabs in vacuum, at 0 K, with the film strained to the substrate. Indices are on the axes of each space group's standard setting. Each crystal was relaxed beforehand in r²SCAN+rVV10 in VASP. The learned potential PET-MAD ranked its faces and endings, and with D3 chose the arrangement, and but for magnetic metals and some other magnets set the film's thinning and inner displacements and each slab's far face, which DFT holds as they are. r²SCAN+rVV10 in our DFT code (PAW, 480 eV, dipole correction) relaxed up to 6 Å on each side of the interface, and the same atoms of each slab alone, for up to three pairs of endings. The values are those of the pair with the highest work of separation less the cost of its two cuts, which is the potential's less what the bare slabs gain in DFT. Band edges are those of the unstrained bulk crystals in HSE06, plus any spin–orbit shift from r²SCAN in VASP, lined up by the atoms' potentials in each slab's middle, and followed to the interface along any field there.", "check_against_measurements": {"summary": "The valence offsets were compared with published measurements on 103 pairs, whatever face was measured, and the conduction offsets on 40, many of them derived from measured gaps. They were 0.91 and 0.93 eV off (root mean square). Half of the valence offsets were within 0.38 eV, but 19 missed by over 1 eV, and the worst by 3.9 eV. Sorted afterwards, those with a face that is said to be made neutral by a partly filled plane, or with a warning of a field, did no better than predicting no change, and those with a gap of over 6 eV were about 1.2 eV off. The work and the dipole are unchecked. About a fifth of the library was added after this comparison: most of its magnets, ordered alloys and semimetals, every crystal of over 24 atoms, and those with Pr, Nd or a noble gas.", "properties": {"valence offset": {"bar": "missed, with a mean error in a change of 0.92 eV, against a bar of 0.35 and 1.76 for predicting no change", "least_change_taken_as_resolved": "0.95 eV"}, "conduction offset": {"bar": "missed, with a mean error in a change of 0.70 eV, against a bar of 0.35 and 1.42 for predicting no change", "least_change_taken_as_resolved": "0.95 eV"}}}, "known_limit": "Our DFT code often warns that a k-mesh, which is shifted off Γ, lacks the crystal's symmetry. For 107 bulk crystals with that warning, the HSE06 gaps were within 0.1 eV of VASP's. Its effect on the slabs is untested.", "warnings": ["Under this face, ScAlN₂'s ordered cell has planes with unlike shares of Sc and Al, where a random alloy's are alike. So its bare levels and the values belong to this ordering and ending, and needn't be the alloy's.", "ScAlN₂ is a small ordered cell, which stands for a crystal whose mixed atoms are usually disordered. Its gap and band edges may differ from a random one's by a few tenths of an eV.", "Nothing tests how far the two crystals would react in time, or whether this interface could be grown. Other faces, endings or oxygen contents can give very different values."], "substrate": {"formula": "Rb2PtS2", "space_group": "Immm", "lattice_lengths_A": [3.641, 7.262, 9.792], "face": "(001)", "cells_in_the_ending": 1, "outer_planes_before_relaxing": "Rb, PtS₂ at 1.9 Å", "on_the_relaxed_bare_face": "each element's outermost atom lies at a depth of 0.0 Å for Rb, 1.6 Å for Pt and 1.6 Å for S", "hse06_gap_eV": 2.41, "r2scan_rvv10_gap_without_spin_orbit_coupling_eV": 1.5, "spin_orbit_coupling_included": true, "bare_ionisation_energy_eV": 2.35, "bare_electron_affinity_eV": -0.06}, "film": {"formula": "ScAlN2", "space_group": "Pmc2_1", "lattice_lengths_A": [3.322, 5.916, 4.934], "face": "(010)", "cells_in_the_ending": 1, "outer_planes_before_relaxing": "ScN, AlN at 1.0 Å, AlN at 2.8 Å", "on_the_relaxed_bare_face": "each element's outermost atom lies at a depth of 0.0 Å for Sc, 0.0 Å for N and 0.9 Å for Al", "note": "The lattice lengths are the unstrained crystal's, and the bare levels the strained film's.", "hse06_gap_eV": 4.21, "r2scan_rvv10_gap_without_spin_orbit_coupling_eV": 3.37, "spin_orbit_coupling_included": false, "bare_ionisation_energy_eV": 4.48, "bare_electron_affinity_eV": 0.27}, "fit": "5 cells of ScAlN₂(010) on 3 of Rb₂PtS₂(001), with [201] along [110], in 79.3 Å² and 235 atoms; the film is strained by −1.2% and −2.0% in the plane and +1.6% along its normal", "values": {"valence_offset_eV": -0.35, "conduction_offset_eV": 1.45, "work_of_separation_J_per_m2": 0.57, "shortest_distance_across_A": 2.83, "interface_dipole_eV": 1.77, "alignment": "straddling (type I), with the lower conduction edge in Rb₂PtS₂ and the higher valence edge in Rb₂PtS₂"}, "standard_errors": {}, "definitions": {"valence_offset_eV": "The film's valence edge less the substrate's.", "conduction_offset_eV": "The film's conduction edge less the substrate's.", "work_of_separation_J_per_m2": "The energy to part the interface into two relaxed slabs, with the film still strained.", "shortest_distance_across_A": "The shortest distance between an atom of the substrate and one of the film.", "interface_dipole_eV": "How far joining raises the film's levels against the substrate's, from where a common vacuum level puts them."}, "search": ["the learned potential PET-MAD, with D3's dispersion, relaxed 32 placings, and has a work of separation of 0.66 J/m² for this one", "Rb₂PtS₂ ends, before relaxing and in one cell of its face, in Rb, PtS₂ at 1.9 Å", "ScAlN₂ ends, before relaxing and in one cell of its face, in ScN, AlN at 1.0 Å, AlN at 2.8 Å", "ScAlN₂'s indices are on its ordered cell's axes, and its (010) is the (10-10) face of its parent wurtzite"], "other_endings": [], "bonding": "shortest distance across 2.83 Å (N–Rb, the film's atom first); contacts within 1.17 times their covalent radii and 0.7 Å of both atoms' shortest: N–Rb 7.6 per nm² at 2.83–3.02 Å, Sc–Rb 5.0 per nm² at 3.09–3.23 Å, Sc–S 1.3 per nm² at 3.09 Å, Al–Rb 3.8 per nm² at 3.23–3.48 Å, Sc–Pt 1.3 per nm² at 3.43 Å", "structure": {"cell_A": [[3.642, 7.262, 0.0], [-7.283, 7.262, 0.0], [0.0, 0.0, 60.48]], "symbols": "Rb Pt S S Rb Rb Pt S S Rb Rb Pt S S Rb Rb Pt S S Rb Rb Pt S S Rb Rb Pt S S Rb Rb Pt S S Rb Rb Pt S S Rb Rb Pt S S Rb Rb Pt S S Rb Rb Pt S S Rb Rb Pt S S Rb Rb Pt S S Rb Rb Pt S S Rb Rb Pt S S Rb Sc N Al N N Al N Sc Sc N Al N N Al N Sc Sc N Al N N Al N Sc Sc N Al N N Al N Sc Sc N Al N N Al N Sc Sc N Al N N Al N Sc Sc N Al N N Al N Sc Sc N Al N N Al N Sc Sc N Al N N Al N Sc Sc N Al N N Al N Sc Sc N Al N N Al N Sc Sc N Al N N Al N Sc Sc N Al N N Al N Sc Sc N Al N N Al N Sc Sc N Al N N Al N Sc Sc N Al N N Al N Sc Sc N Al N N Al N Sc Sc N Al N N Al N Sc Sc N Al N N Al N Sc Sc N Al N N Al N Sc", "substrate_atoms": 75, "positions_from_the_learned_potential_A": [[-1.82, 10.9, 6.85], [-1.83, 7.26, 8.52], [-3.65, 8.78, 8.52], [-3.65, 13.0, 8.52], [-1.83, 10.89, 10.47], [-3.64, 7.26, 11.55], [-3.64, 10.89, 13.45], [-1.82, 12.42, 13.45], [-1.82, 9.37, 13.45], [-3.64, 7.26, 15.33], [-1.82, 10.89, 16.47], [-1.82, 7.26, 18.35], [-3.64, 8.79, 18.35], [-3.64, 13.0, 18.35], [-1.82, 10.89, 20.22], [-3.64, 7.26, 21.36], [-3.64, 10.89, 23.24], [-1.82, 12.42, 23.24], [-1.82, 9.37, 23.24], [-3.64, 7.28, 25.01], [-1.8, 10.91, 26.17], [-1.76, 7.2, 28.32], [-3.54, 8.7, 28.01], [-3.59, 12.99, 28.34], [-1.75, 10.88, 29.5], [1.82, 3.63, 6.85], [-5.47, 7.26, 8.52], [-0.0, 1.52, 8.52], [-0.01, 5.74, 8.52], [1.81, 3.63, 10.47], [-7.28, 7.26, 11.55], [0.0, 3.63, 13.45], [1.82, 5.16, 13.45], [-5.46, 9.37, 13.45], [0.0, 0.0, 15.33], [1.82, 3.63, 16.47], [-5.46, 7.26, 18.35], [0.0, 1.53, 18.35], [-0.0, 5.74, 18.35], [1.82, 3.63, 20.22], [0.0, 0.0, 21.36], [0.0, 3.63, 23.24], [1.82, 5.16, 23.24], [-5.46, 9.37, 23.24], [-3.65, 14.5, 25.2], [-5.43, 10.88, 26.22], [-5.42, 7.25, 28.17], [-0.01, 1.48, 28.24], [0.08, 5.69, 28.08], [-5.27, 10.5, 29.62], [-1.82, 3.63, 6.85], [1.81, 7.26, 8.52], [-0.0, 8.78, 8.52], [-3.65, 5.74, 8.52], [-1.83, 3.63, 10.47], [0.0, 7.26, 11.55], [-3.64, 3.63, 13.45], [-1.82, 5.16, 13.45], [-1.82, 2.1, 13.45], [0.0, 7.26, 15.33], [-1.82, 3.63, 16.47], [1.82, 7.26, 18.35], [-0.0, 8.79, 18.35], [-3.64, 5.74, 18.35], [-1.82, 3.63, 20.22], [0.0, 7.26, 21.36], [-3.64, 3.63, 23.24], [-1.82, 5.16, 23.24], [-1.82, 2.1, 23.24], [0.01, 7.25, 25.19], [-1.78, 3.52, 26.25], [1.87, 7.19, 28.38], [0.09, 8.61, 28.92], [-3.6, 5.79, 27.88], [-1.9, 4.07, 29.68], [-0.82, 5.57, 53.63], [-2.08, 8.1, 53.6], [-3.36, 7.01, 52.71], [-2.5, 5.29, 52.56], [-3.58, 7.46, 50.89], [-4.42, 9.14, 50.77], [-0.95, 5.84, 49.82], [-1.92, 7.77, 49.77], [-0.83, 5.59, 47.7], [-2.04, 8.02, 47.65], [-3.33, 6.95, 46.69], [-2.49, 5.28, 46.56], [-3.58, 7.45, 44.91], [-4.43, 9.13, 44.78], [-0.95, 5.84, 43.82], [-1.92, 7.77, 43.77], [-0.83, 5.59, 41.69], [-2.04, 8.02, 41.64], [-3.33, 6.95, 40.67], [-2.49, 5.28, 40.55], [-3.58, 7.45, 38.9], [-4.43, 9.13, 38.77], [-0.95, 5.84, 37.81], [-1.92, 7.77, 37.76], [-0.84, 5.61, 35.69], [-2.04, 8.02, 35.61], [-3.32, 6.99, 34.62], [-2.5, 5.29, 34.56], [-3.5, 7.52, 32.79], [-4.37, 9.26, 32.74], [-0.93, 5.72, 31.92], [-1.81, 7.56, 31.62], [-3.0, 9.93, 53.63], [-4.27, 12.45, 53.6], [1.74, 4.1, 52.71], [-4.68, 9.65, 52.56], [1.52, 4.56, 50.89], [0.67, 6.23, 50.77], [-3.13, 10.2, 49.82], [-4.1, 12.13, 49.77], [-3.01, 9.95, 47.7], [-4.23, 12.38, 47.65], [1.77, 4.05, 46.69], [-4.68, 9.63, 46.56], [1.51, 4.55, 44.91], [0.67, 6.23, 44.78], [-3.14, 10.2, 43.82], [-4.11, 12.13, 43.77], [-3.01, 9.95, 41.69], [-4.23, 12.38, 41.64], [1.77, 4.05, 40.67], [-4.68, 9.63, 40.55], [1.51, 4.55, 38.9], [0.67, 6.23, 38.77], [-3.14, 10.2, 37.81], [-4.11, 12.13, 37.76], [-2.98, 9.95, 35.69], [-4.18, 12.38, 35.64], [1.81, 4.03, 34.74], [-4.63, 9.62, 34.59], [1.55, 4.57, 33.0], [0.65, 6.22, 32.85], [-3.23, 10.47, 31.85], [-4.13, 12.38, 31.89], [2.09, 7.03, 53.63], [0.83, 9.55, 53.6], [-0.44, 8.46, 52.71], [0.42, 6.74, 52.56], [-0.67, 8.91, 50.89], [-1.51, 10.59, 50.77], [1.96, 7.29, 49.82], [0.99, 9.23, 49.77], [2.08, 7.04, 47.7], [0.87, 9.48, 47.65], [-0.42, 8.41, 46.69], [0.42, 6.73, 46.56], [-0.67, 8.91, 44.91], [-1.51, 10.59, 44.78], [1.96, 7.3, 43.82], [0.99, 9.22, 43.77], [2.08, 7.04, 41.69], [0.87, 9.48, 41.64], [-0.42, 8.41, 40.67], [0.42, 6.73, 40.55], [-0.67, 8.91, 38.9], [-1.51, 10.59, 38.77], [1.96, 7.3, 37.81], [0.99, 9.22, 37.76], [2.09, 7.04, 35.69], [0.83, 9.49, 35.64], [-0.44, 8.44, 34.62], [0.41, 6.77, 34.6], [-0.69, 8.85, 32.76], [-1.54, 10.64, 32.7], [2.02, 7.2, 31.98], [1.04, 8.92, 31.68], [-3.73, 4.12, 53.63], [-4.99, 6.64, 53.6], [-2.63, 12.82, 52.71], [-1.77, 11.1, 52.56], [-2.85, 13.27, 50.89], [-0.05, 0.42, 50.77], [-3.86, 4.39, 49.82], [-4.83, 6.32, 49.77], [-3.74, 4.14, 47.7], [-4.96, 6.57, 47.65], [-2.6, 12.76, 46.69], [-1.76, 11.09, 46.56], [-2.86, 13.26, 44.91], [-0.06, 0.42, 44.78], [-3.87, 4.39, 43.82], [-4.83, 6.32, 43.77], [-3.74, 4.14, 41.69], [-4.96, 6.57, 41.64], [-2.6, 12.76, 40.67], [-1.76, 11.09, 40.55], [-2.86, 13.26, 38.9], [-0.06, 0.42, 38.77], [-3.87, 4.39, 37.81], [-4.83, 6.32, 37.76], [-3.74, 4.16, 35.69], [-4.92, 6.56, 35.63], [-2.55, 12.76, 34.68], [-1.73, 11.06, 34.53], [-2.76, 13.38, 32.94], [-0.01, 0.52, 32.83], [-3.96, 4.56, 31.82], [-4.84, 6.45, 31.71], [-5.92, 8.48, 53.63], [0.1, 3.74, 53.6], [-1.17, 2.65, 52.71], [-0.31, 0.93, 52.56], [-1.4, 3.1, 50.89], [-2.24, 4.78, 50.77], [-6.05, 8.75, 49.82], [0.27, 3.42, 49.77], [-5.93, 8.5, 47.7], [0.14, 3.67, 47.65], [-1.15, 2.6, 46.69], [-0.31, 0.92, 46.56], [-1.4, 3.1, 44.91], [-2.24, 4.78, 44.78], [-6.05, 8.75, 43.82], [0.26, 3.41, 43.77], [-5.93, 8.5, 41.69], [0.14, 3.67, 41.64], [-1.15, 2.6, 40.67], [-0.31, 0.92, 40.55], [-1.4, 3.1, 38.9], [-2.24, 4.78, 38.77], [-6.05, 8.75, 37.81], [0.26, 3.41, 37.76], [-5.9, 8.49, 35.7], [0.13, 3.67, 35.62], [-1.2, 2.59, 34.7], [-0.31, 0.95, 34.62], [-1.55, 3.0, 32.88], [-2.35, 4.75, 32.79], [-6.06, 8.89, 31.93], [0.22, 3.43, 32.07]], "relaxed_positions_A": [[-1.82, 10.9, 6.85], [-1.83, 7.26, 8.52], [-3.65, 8.78, 8.52], [-3.65, 13.0, 8.52], [-1.83, 10.89, 10.47], [-3.64, 7.26, 11.55], [-3.64, 10.89, 13.45], [-1.82, 12.42, 13.45], [-1.82, 9.37, 13.45], [-3.64, 7.26, 15.33], [-1.82, 10.89, 16.47], [-1.82, 7.26, 18.35], [-3.64, 8.79, 18.35], [-3.64, 13.0, 18.35], [-1.82, 10.89, 20.22], [-3.64, 7.26, 21.36], [-3.64, 10.89, 23.24], [-1.82, 12.42, 23.24], [-1.82, 9.37, 23.24], [-3.63, 7.28, 25.0], [-1.76, 10.9, 26.18], [-1.71, 7.21, 28.29], [-3.5, 8.71, 27.95], [-3.55, 12.99, 28.14], [-1.74, 10.9, 29.52], [1.82, 3.63, 6.85], [-5.47, 7.26, 8.52], [-0.0, 1.52, 8.52], [-0.01, 5.74, 8.52], [1.81, 3.63, 10.47], [-7.28, 7.26, 11.55], [0.0, 3.63, 13.45], [1.82, 5.16, 13.45], [-5.46, 9.37, 13.45], [0.0, 0.0, 15.33], [1.82, 3.63, 16.47], [-5.46, 7.26, 18.35], [0.0, 1.53, 18.35], [0.0, 5.74, 18.35], [1.82, 3.63, 20.22], [0.0, 0.0, 21.36], [0.0, 3.63, 23.24], [1.82, 5.16, 23.24], [-5.46, 9.37, 23.24], [-3.63, 14.51, 25.16], [-5.42, 10.88, 26.22], [-5.37, 7.24, 28.07], [0.05, 1.48, 28.14], [0.13, 5.68, 28.16], [-5.22, 10.46, 29.62], [-1.82, 3.63, 6.85], [1.81, 7.26, 8.52], [-0.0, 8.78, 8.52], [-3.65, 5.74, 8.52], [-1.83, 3.63, 10.47], [0.0, 7.26, 11.55], [-3.64, 3.63, 13.45], [-1.82, 5.16, 13.45], [-1.82, 2.1, 13.45], [0.0, 7.26, 15.33], [-1.82, 3.63, 16.47], [1.82, 7.26, 18.35], [0.0, 8.79, 18.35], [-3.64, 5.74, 18.35], [-1.82, 3.63, 20.22], [0.0, 7.26, 21.36], [-3.64, 3.63, 23.24], [-1.82, 5.16, 23.24], [-1.82, 2.1, 23.24], [0.01, 7.24, 25.24], [-1.75, 3.51, 26.27], [1.92, 7.2, 28.28], [0.15, 8.65, 28.8], [-3.54, 5.78, 27.82], [-1.91, 4.1, 29.71], [-0.84, 5.59, 53.68], [-2.1, 8.11, 53.66], [-3.38, 7.03, 52.77], [-2.52, 5.31, 52.61], [-3.6, 7.48, 50.95], [-4.44, 9.16, 50.82], [-0.97, 5.86, 49.88], [-1.94, 7.79, 49.83], [-0.85, 5.61, 47.75], [-2.06, 8.04, 47.7], [-3.35, 6.97, 46.74], [-2.51, 5.3, 46.61], [-3.6, 7.47, 44.96], [-4.45, 9.15, 44.84], [-0.97, 5.86, 43.88], [-1.94, 7.79, 43.82], [-0.85, 5.61, 41.74], [-2.06, 8.04, 41.69], [-3.35, 6.97, 40.73], [-2.51, 5.3, 40.6], [-3.6, 7.47, 38.95], [-4.45, 9.15, 38.83], [-0.97, 5.86, 37.87], [-1.94, 7.79, 37.81], [-0.87, 5.62, 35.74], [-2.07, 8.04, 35.66], [-3.35, 6.99, 34.68], [-2.53, 5.29, 34.61], [-3.54, 7.53, 32.86], [-4.4, 9.27, 32.79], [-0.97, 5.75, 31.97], [-1.85, 7.58, 31.7], [-3.02, 9.95, 53.68], [-4.29, 12.47, 53.66], [1.72, 4.12, 52.77], [-4.7, 9.67, 52.61], [1.5, 4.57, 50.95], [0.65, 6.25, 50.82], [-3.15, 10.22, 49.88], [-4.12, 12.15, 49.83], [-3.03, 9.97, 47.75], [-4.25, 12.4, 47.7], [1.74, 4.07, 46.74], [-4.7, 9.65, 46.61], [1.49, 4.57, 44.96], [0.65, 6.25, 44.84], [-3.16, 10.22, 43.88], [-4.13, 12.15, 43.82], [-3.03, 9.97, 41.74], [-4.25, 12.4, 41.69], [1.74, 4.07, 40.73], [-4.7, 9.65, 40.6], [1.49, 4.57, 38.95], [0.65, 6.25, 38.83], [-3.16, 10.22, 37.87], [-4.13, 12.15, 37.81], [-3.01, 9.96, 35.74], [-4.22, 12.4, 35.69], [1.78, 4.04, 34.8], [-4.67, 9.63, 34.63], [1.51, 4.57, 33.05], [0.62, 6.22, 32.9], [-3.25, 10.47, 31.88], [-4.17, 12.38, 31.95], [2.07, 7.05, 53.68], [0.81, 9.57, 53.66], [-0.46, 8.48, 52.77], [0.4, 6.76, 52.61], [-0.69, 8.93, 50.95], [-1.53, 10.61, 50.82], [1.94, 7.31, 49.88], [0.97, 9.25, 49.83], [2.06, 7.06, 47.75], [0.85, 9.49, 47.7], [-0.44, 8.43, 46.74], [0.4, 6.75, 46.61], [-0.69, 8.93, 44.96], [-1.53, 10.6, 44.84], [1.94, 7.31, 43.88], [0.97, 9.24, 43.82], [2.06, 7.06, 41.74], [0.85, 9.49, 41.69], [-0.44, 8.43, 40.73], [0.4, 6.75, 40.6], [-0.69, 8.93, 38.95], [-1.53, 10.6, 38.83], [1.94, 7.31, 37.87], [0.97, 9.24, 37.81], [2.06, 7.06, 35.74], [0.81, 9.5, 35.68], [-0.46, 8.45, 34.68], [0.38, 6.77, 34.65], [-0.71, 8.86, 32.81], [-1.56, 10.65, 32.75], [1.98, 7.21, 32.03], [1.02, 8.95, 31.75], [-3.75, 4.14, 53.68], [-5.01, 6.66, 53.66], [-2.65, 12.84, 52.77], [-1.79, 11.12, 52.61], [-2.87, 13.29, 50.95], [-0.07, 0.44, 50.82], [-3.88, 4.41, 49.88], [-4.85, 6.34, 49.83], [-3.76, 4.16, 47.75], [-4.98, 6.59, 47.7], [-2.62, 12.78, 46.74], [-1.78, 11.11, 46.61], [-2.88, 13.28, 44.96], [-0.08, 0.44, 44.84], [-3.89, 4.41, 43.88], [-4.86, 6.34, 43.82], [-3.76, 4.16, 41.74], [-4.98, 6.59, 41.69], [-2.62, 12.78, 40.73], [-1.78, 11.11, 40.6], [-2.88, 13.28, 38.95], [-0.08, 0.44, 38.83], [-3.89, 4.41, 37.87], [-4.86, 6.34, 37.81], [-3.77, 4.17, 35.74], [-4.96, 6.58, 35.68], [-2.59, 12.77, 34.74], [-1.76, 11.08, 34.58], [-2.8, 13.38, 32.99], [-0.04, 0.53, 32.87], [-3.98, 4.57, 31.86], [-4.86, 6.45, 31.79], [-5.94, 8.5, 53.68], [0.08, 3.76, 53.66], [-1.19, 2.67, 52.77], [-0.33, 0.95, 52.61], [-1.42, 3.12, 50.95], [-2.26, 4.8, 50.82], [-6.07, 8.77, 49.88], [0.25, 3.44, 49.83], [-5.95, 8.52, 47.75], [0.12, 3.68, 47.7], [-1.17, 2.62, 46.74], [-0.33, 0.94, 46.61], [-1.42, 3.12, 44.96], [-2.26, 4.79, 44.84], [-6.07, 8.77, 43.88], [0.24, 3.43, 43.82], [-5.95, 8.52, 41.74], [0.12, 3.68, 41.69], [-1.17, 2.62, 40.73], [-0.33, 0.94, 40.6], [-1.42, 3.12, 38.95], [-2.26, 4.79, 38.83], [-6.07, 8.77, 37.87], [0.24, 3.43, 37.81], [-5.93, 8.5, 35.75], [0.1, 3.69, 35.68], [-1.21, 2.61, 34.75], [-0.33, 0.96, 34.66], [-1.55, 3.01, 32.92], [-2.37, 4.76, 32.84], [-6.09, 8.9, 31.96], [0.2, 3.45, 32.07]], "largest_force_eV_per_A": 0.05}, "run_times": ["structure search with the learned potential PET-MAD and D3 (235 atoms): 355 s on 16 vCPUs (Intel Xeon).", "r²SCAN+rVV10 potentials and edges of a bulk crystal in our DFT code, 2 runs (5 to 8 atoms): 4 to 21 s each on 16 vCPUs (AMD EPYC, Intel Xeon).", "HSE06 band edges of a bulk crystal in our DFT code, 2 runs (5 to 8 atoms): 5 to 13 s each on 16 vCPUs (AMD EPYC).", "r²SCAN+rVV10 relaxation of a slab in our DFT code, 3 runs (75 to 235 atoms): 76 to 1,472 s each on 16 vCPUs (AMD EPYC).", "r²SCAN+rVV10 single point of a slab in our DFT code, 3 runs (75 to 235 atoms): 62 to 453 s each on 16 vCPUs (AMD EPYC, Intel Xeon)."]}